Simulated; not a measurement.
{"formula": "Y2Se2S", "space_group": "Cmcm", "property": "Seebeck coefficient against doping and temperature", "of": {"carriers": "electrons"}, "method": {"name": "Boltzmann equation at a constant relaxation time, on HSE06's bands with spin–orbit coupling, as our own script fitted them to its levels and r²SCAN's", "program": "The DFT code and BoltzTraP2 26.3.1", "known_error": "In our tests on 16 doped crystals with gaps under 1 eV in r²SCAN, it missed 66 measured coefficients by 20 μV/K in the median, and nine in ten by under 70. Our checks add no k-points between the lines that a note describes, so a value can occasionally be off by several times what they show, above all where many bands cross near an edge, as in a supercell."}, "notes": ["Each mass is that of one parabolic band with as many electrons and the same conductivity or Seebeck coefficient.", "The values without an axis are for grains of all orientations side by side.", "While one sign of carrier conducts, the coefficient depends on how the relaxation time changes with energy, and not on its length. The second set of values has scattering in proportion to the density of states, which in doped crystals missed measurements by more, nearly always falling short, and sometimes had the wrong sign.", "The highest power factor is sought among the dopings of 10¹⁷ to 10²¹ per cm³ that give the coefficient the carriers' own sign, and leave the Fermi level within 0.5 eV of the gap.", "Doping only moves the Fermi level in the static crystal's bands, which is crude at 10²¹ per cm³. Phonon drag and polarons are left out, and whether the crystal can be so doped or so heated isn't calculated."], "caution": "Some of these results are doubtful; see the notes after them.", "values": {"net_doping_per_cm3": [1e+18, 1e+19, 1e+20, 1e+21], "seebeck_coefficient_microvolt_per_K": {"300 K": [-420, -228, -76, null], "600 K": [-509, -313, -136, null], "900 K": [-563, -366, -180, null]}, "seebeck_coefficient_with_scattering_by_density_of_states_microvolt_per_K": {"300 K": [-375, -187, -50, null], "600 K": [-462, -267, -96, null], "900 K": [-512, -316, -133, null]}, "seebeck_coefficient_by_axis_microvolt_per_K": {"a": {"300 K": [-419, -227, -76, null], "600 K": [-509, -313, -136, null], "900 K": [-564, -367, -182, null]}, "b": {"300 K": [-421, -229, -77, null], "600 K": [-512, -316, -137, null], "900 K": [-565, -368, -181, null]}, "c": {"300 K": [-419, -227, -74, null], "600 K": [-507, -311, -133, null], "900 K": [-559, -363, -176, null]}}, "conductivity_over_relaxation_time_1e18_per_ohm_m_s": {"300 K": [0.051, 0.51, 5.0, null], "600 K": [0.05, 0.5, 4.8, null], "900 K": [0.048, 0.48, 4.7, null]}, "conductivity_over_relaxation_time_by_axis_1e18_per_ohm_m_s": {"a": {"300 K": [0.07, 0.7, 6.7, null], "600 K": [0.068, 0.68, 6.6, null], "900 K": [0.066, 0.66, 6.4, null]}, "b": {"300 K": [0.044, 0.44, 4.4, null], "600 K": [0.044, 0.44, 4.3, null], "900 K": [0.043, 0.43, 4.2, null]}, "c": {"300 K": [0.039, 0.39, 3.7, null], "600 K": [0.038, 0.37, 3.6, null], "900 K": [0.036, 0.36, 3.5, null]}}, "undoped_seebeck_coefficient_microvolt_per_K": {"600 K": -50, "900 K": -70}, "undoped_seebeck_coefficient_with_scattering_by_density_of_states_microvolt_per_K": {"600 K": -164, "900 K": -185}, "undoped_seebeck_coefficient_by_axis_microvolt_per_K": {"a": {"600 K": -562, "900 K": -428}, "b": {"600 K": -262, "900 K": -215}, "c": {"600 K": 481, "900 K": 317}}, "undoped_conductivity_over_relaxation_time_1e18_per_ohm_m_s": {"600 K": 1.4e-05, "900 K": 0.0016}, "undoped_conductivity_over_relaxation_time_by_axis_1e18_per_ohm_m_s": {"a": {"600 K": 1.4e-05, "900 K": 0.0016}, "b": {"600 K": 1.1e-05, "900 K": 0.0012}, "c": {"600 K": 1.8e-05, "900 K": 0.0019}}, "undoped_carriers_of_each_sign_per_cm3": {"600 K": 150000000000000.0, "900 K": 1.8e+16}, "fermi_level_above_the_conduction_band_bottom_eV": {"300 K": [-0.06, 0.01, 0.13, null], "600 K": [-0.18, -0.05, 0.12, null], "900 K": [-0.31, -0.13, 0.09, null]}, "conductivity_mass_in_electron_masses": {"300 K": [0.55, 0.55, 0.57, null], "600 K": [0.57, 0.57, 0.58, null], "900 K": [0.58, 0.58, 0.6, null]}, "seebeck_mass_in_electron_masses": {"300 K": [0.56, 0.56, 0.56, null], "600 K": [0.57, 0.57, 0.57, null], "900 K": [0.57, 0.57, 0.58, null]}, "highest_power_factor_over_relaxation_time_1e10_W_per_m_K2_s": {"300 K": 3.2, "600 K": 8.9, "900 K": 16}, "doping_at_that_power_factor_per_cm3": {"300 K": 4e+19, "600 K": 1e+20, "900 K": 2e+20}, "seebeck_coefficient_at_that_power_factor_microvolt_per_K": {"300 K": -132, "600 K": -133, "900 K": -133}, "gap_of_these_bands_eV": 1.27}, "structure": {"cell": {"a": 3.969, "b": 13.076, "c": 9.535}, "sites": [["Y", "4a", 0, 0, 0], ["Y", "4c", 0, 0.2622, 0.25], ["Se", "8f", 0, 0.3521, 0.5669], ["S", "4c", 0, 0.9044, 0.25]], "relaxed_in": "r²SCAN", "starting_structure": "a guess, made by putting other elements into another crystal's structure, and relaxing or resizing it with learned potentials"}, "ground_state": {"method": "r²SCAN", "program": "dft", "energy_above_hull_meV_per_atom": 13, "magnetic_order": "none"}, "notes_on_the_results": {"notes": ["The bands are r²SCAN's, corrected by a fit to HSE06's own levels at 39 k-points. Near the edges the fit misses a point that is left out of it by about 1 meV, on average.", "The bands have a gap of 1.27 eV, against a gap of 0.88 eV in r²SCAN with spin–orbit coupling.", "Within 0.3 eV of their bottom, the conduction bands have minima at the zone-boundary point k = (0, 1, 0) (one valley). Here k is in the reciprocal axes of the conventional cell. Valleys with a barrier of under 15 meV between them count as one. Where two bands cross, the interpolation can make the crossing look like a valley.", "The sums count the calculated bands' states within 1.2 eV of the band edges, with BoltzTraP2's limit on the Fermi function's argument (fd._FD_XMAX) set to 60. For the second set, our script finds the mean squared velocity at each energy in bins of 0.005 meV, on up to eight randomly shifted k-meshes.", "BoltzTraP2 interpolated the bands from 705 k-points that symmetry leaves distinct, and misses further points near the edges by about 1 meV. The crystal's lattice planes lie up to 9.5 Å apart, so each k-point near a band edge was put on a line of 16 across the zone, at right angles to those planes. As a check, the sums were repeated with lines of half as many, and with a Fourier series that is smoother from one line to the next, each time with other random shifts. That changes the given tables of Seebeck coefficients and conductivities by 1% or less, with a coefficient's size taken as at least 86 μV/K and at most 500.", "The undoped values hang on the gap, and the coefficient above all on the assumption that electrons and holes have the same relaxation time. At 600 and 900 K they hold only for a perfect crystal, since a real one's defects can outnumber so few carriers. At 300 K so few carriers cross the gap that they aren't given.", "A null Seebeck coefficient at one doping is where the Fermi level would lie over 0.5 eV beyond the gap, which wasn't calculated.", "The remaining notes are on the crystal's structure and ground state.", "At its size, the gap in r²SCAN is typically 20 to 40% too narrow, by our tests, and can be under half the real one."]}, "run_times": {"this_property": ["r²SCAN+SOC single point with band energies, 5 runs (10 atoms, 96 k-points): from 14 s (bands at 9 k-points) to 36 s (bands at 83 k-points) on 16 vCPUs (Intel Xeon), summing to 1.9 min.", "Gaussian-process model of a hybrid's correction to the bands, 3 runs: 1 s each on 4 vCPUs (AMD EPYC), summing to 3 s.", "HSE06+SOC single point with band energies, 2 runs (10 atoms, 20 k-points, light settings): 1.9 min (bands at 12 k-points) and 2.5 min (bands at 18 k-points) on 16 vCPUs (Intel Xeon).", "r²SCAN+SOC single point with band energies, 5 runs (10 atoms, 96 k-points): from 61 s to 69 s (both of those: bands at 113 k-points) on 16 vCPUs (Intel Xeon), summing to 5.5 min.", "BoltzTraP2, band interpolation and Boltzmann transport, 3 runs (10 atoms, 7 bands): from 8 s (375 irreducible k-points) to 11 s (705 irreducible k-points) on 4 vCPUs (AMD EPYC), summing to 29 s.", "BoltzTraP2, band interpolation and search for valleys (10 atoms, 7 bands, 147 irreducible k-points): 2 s on 4 vCPUs (AMD EPYC).", "Together these used 3.2 vCPU-hours."]}}